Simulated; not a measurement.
{"formula": "Rb2CmCl5", "space_group": "Pnma", "property": "Bader charges", "method": {"name": "r²SCAN+rVV10, with Bader's analysis of the density", "program": "our DFT code", "known_error": "In our tests on over 100 crystals, our DFT code's and VASP's mean charges of an element differed by 0.01 e in the median, and by about 0.3 e at most, in perchlorates, where our DFT code's match a calculation with all the electrons."}, "notes": ["A Bader charge is not an oxidation state: in a salt it's usually smaller, and in an alloy it also counts how the atoms share the space.", "Our own script averages the atoms' charges, and gives any maximum of the density on a bond between two like atoms of a non-metal or metalloid to those atoms.", "The values leave out spin–orbit coupling.", "The remaining notes are on the crystal's structure and ground state.", "Nearly all the compounds of Cm from which the hull is built are copies of like elements' compounds, so a missing competing phase is likelier than usual.", "The gap of a halide in r²SCAN+rVV10 is typically 25 to 35% too narrow, by our tests.", "With spin–orbit coupling a gap in r²SCAN+rVV10 is usually too narrow, so it needn't be nearer the real one than the gap without.", "r²SCAN+rVV10 can choose the wrong magnetic order, or give one to a crystal that really has none."], "caution": "The crystal's structure or ground state is in some doubt; see the notes after the results.", "values": {"mean_charges_e": {"Rb": 0.86, "Cm": 2.07, "Cl": -0.76}, "mean_basin_volumes_Å3": {"Rb": 26.3, "Cm": 19.1, "Cl": 31.7}}, "structure": {"cell": {"a": 12.885, "b": 8.841, "c": 8.08}, "sites": [["Rb", "8d", 0.1701, 0.0082, 0.0651], ["Cm", "4c", 0.0057, 0.25, 0.5735], ["Cl", "4c", 0.0095, 0.25, 0.9139], ["Cl", "4c", 0.1818, 0.25, 0.3868], ["Cl", "4c", 0.2993, 0.25, 0.8487], ["Cl", "8d", 0.0694, 0.5441, 0.6677]], "relaxed_in": "r²SCAN+rVV10", "starting_structure": "a guess, made by putting other elements into another crystal's structure, with its cell estimated from like compounds, by learned potentials and a fit to DFT's volumes"}, "ground_state": {"method": "r²SCAN+rVV10", "program": "our DFT code", "energy_above_hull_meV_per_atom": 0, "magnetic_order": "antiferromagnetic", "kind_of_order_is_decided_in_this_method": false}, "notes_on_the_results": {"notes": ["The remaining notes are on the crystal's structure and ground state.", "The magnetic order is undecided, since the lowest states are too close to rank with confidence.", "The ground state's band edges weren't searched for again with spin–orbit coupling, so its gap with that may be too wide."]}, "run_times": {"this_property": ["Our DFT code, r²SCAN+rVV10 single point with Bader charges (32 atoms, 48 k-points, spin-polarised): 2.9 min on 16 vCPUs (Intel Xeon)."]}}